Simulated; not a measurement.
{"title": "Ordered monolayers of R–SH (R = octadecyl) on bare GaN(10-10)", "method": "Plane-wave PAW DFT in VASP 6.6.1, at 0 K with no vibrations. rev-vdW-DF2 relaxed the structures, and r²SCAN+rVV10, optB88-vdW and BEEF-vdW are single points on those. The three vdW-DFs use VASP's recommended PAW datasets at 500 eV, and r²SCAN+rVV10 harder ones at 600 eV. The single points have real-space projectors, a dipole correction and on a metal a finer mesh of k-points than the relaxations. Smearing is Gaussian, of 0.15 eV on a metal and otherwise 0.03, and energies are extrapolated to none. At each density, rigid molecules with extended chains were packed from random starts, the learned potential PET-MAD-S with D3 relaxed and varied the best of those, and DFT relaxed the lowest few. The free molecule is the lowest of up to four conformers, with its chain extended. A second search on the potential began from the lowest arrangements of the heads and their protons that it had found with ethyl tails.", "known_errors": "This kind of calculation missed our marks against measured monolayers, each of which was compared at its measured density, or else at the one with the lowest energy per molecule. For 33 layers the change of work function was off by 0.5 to 0.6 eV (69 to 87%, by the functional), mostly too negative, which is about as poor as guessing one value. Only 8 of those were measured from a clean face, and there rev-vdW-DF2 was off by 0.4 eV (56%). The tilts of 22 were off by 23° (109%), mostly too large. The thicknesses of 13 were off by 18%, and the densities of 18 by 19%, both mostly too small. The energies are unchecked. A second, harder search of 55 random layers found a packing over 0.1 eV lower for 3 of them, by up to 0.3 eV (16%). It moved their changes of work function, which depend strongly on the packing, by about 0.14 eV (12%) on average, and by up to 1.6 eV. Finer k-points moved 16 layers' energies by at most 0.02 eV (0.3% on average). The layer is a perfect crystal with at most three molecules in its cell, on a flat face. So small a cell can space the heads unevenly, which overstates a layer's crowding. A real layer has disordered chains, domains and pinholes, and may rebuild the face, as thiolates do on Cu, Ag and Au by binding adatoms. The search started from the stated form of the head, with acidic protons free to move, so another form may be lower. No barrier to forming the layer, or to its falling apart, was calculated. The energies leave out the entropy that a gas loses on binding, and any solvent, so they don't by themselves say which density forms. ", "face": {"name": "bare GaN(10-10)", "made": "The slab was cut from the bulk crystal, with 4 bilayers and a bare, relaxed back. The lowest 2 are held. It keeps the lattice constants of r²SCAN+rVV10, and was relaxed again in each layer's own cell."}, "molecule": {"formula": "C₁₈H₃₈S", "smiles": "SCCCCCCCCCCCCCCCCCC", "R": "octadecyl"}, "equation": "R–SH → RS* + H*", "notation": "* marks what is on the face, and a negative energy is downhill from the clean face and the gas. The H* is on one of the face's anions. A tilt is from the face's normal, and the thickness runs from the clean face's highest atom to each molecule's highest, both other than H, and is averaged over the cell's molecules. The change of work function is that of the vacuum level over the face, against that under the slab. It leaves out band bending.", "layers": [{"molecules_per_nm²": 4.06, "area_per_molecule_Å²": 24.7, "molecules_in_the_cell": 2, "k_points": "2×3", "energy_of_the_equation_per_molecule_eV": {"rev-vdW-DF2": -4.19, "r²SCAN+rVV10": -4.42, "optB88-vdW": -4.89, "BEEF-vdW": -3.58}, "energy_per_area_in_rev-vdW-DF2_eV_per_nm²": -17.0, "change_of_work_function_eV": {"rev-vdW-DF2": -0.87, "r²SCAN+rVV10": -0.81, "optB88-vdW": -0.86, "BEEF-vdW": -0.75}, "tilt_of_each_tail_degrees": [46, 46], "thickness_Å": 18.1, "gauche_bonds_within_the_cell's_tails": 0, "each_molecule's_bonds_to_the_face_Å": ["S–Ga 2.27", "S–Ga 2.40, S–Ga 2.60"], "packings_relaxed_with_the_potential": 473, "DFT's_other_packings_above_it_eV_per_molecule": [0.0, 0.09]}, {"molecules_per_nm²": 3.04, "area_per_molecule_Å²": 32.9, "molecules_in_the_cell": 1, "k_points": "3×3", "energy_of_the_equation_per_molecule_eV": {"rev-vdW-DF2": -4.19, "r²SCAN+rVV10": -4.41, "optB88-vdW": -4.86, "BEEF-vdW": -3.64}, "energy_per_area_in_rev-vdW-DF2_eV_per_nm²": -12.7, "change_of_work_function_eV": {"rev-vdW-DF2": -0.22, "r²SCAN+rVV10": -0.15, "optB88-vdW": -0.21, "BEEF-vdW": -0.11}, "tilt_of_each_tail_degrees": [57], "thickness_Å": 14.1, "gauche_bonds_within_the_cell's_tails": 0, "each_molecule's_bonds_to_the_face_Å": ["S–Ga 2.25"], "packings_relaxed_with_the_potential": 236, "DFT's_other_packings_above_it_eV_per_molecule": [0.11, 0.2]}, {"molecules_per_nm²": 2.43, "area_per_molecule_Å²": 41.1, "molecules_in_the_cell": 2, "k_points": "2×2", "energy_of_the_equation_per_molecule_eV": {"rev-vdW-DF2": -4.1, "r²SCAN+rVV10": -4.32, "optB88-vdW": -4.75, "BEEF-vdW": -3.62}, "energy_per_area_in_rev-vdW-DF2_eV_per_nm²": -10.0, "change_of_work_function_eV": {"rev-vdW-DF2": -0.79, "r²SCAN+rVV10": -0.75, "optB88-vdW": -0.78, "BEEF-vdW": -0.7}, "tilt_of_each_tail_degrees": [65, 65], "thickness_Å": 11.9, "gauche_bonds_within_the_cell's_tails": 0, "each_molecule's_bonds_to_the_face_Å": ["S–Ga 2.27", "S–Ga 2.38, S–Ga 2.63"], "packings_relaxed_with_the_potential": 476, "DFT's_other_packings_above_it_eV_per_molecule": [0.03, 0.09]}], "between_the_densities": {"molecules_per_nm²_with_the_lowest_energy_per_molecule": {"rev-vdW-DF2": 4.06, "r²SCAN+rVV10": 4.06, "optB88-vdW": 4.06, "BEEF-vdW": 3.04}, "one_density_is_within_0.05_eV_of_the_lowest_in_every_method": true, "energy_of_each_added_molecule_eV": {"from 2.43 to 3.04 per nm²": {"rev-vdW-DF2": -4.6, "r²SCAN+rVV10": -4.8, "optB88-vdW": -5.3, "BEEF-vdW": -3.7}, "from 3.04 to 4.06 per nm²": {"rev-vdW-DF2": -4.2, "r²SCAN+rVV10": -4.5, "optB88-vdW": -5.0, "BEEF-vdW": -3.4}}, "note": "An added molecule's energy is a small difference between two layers, which magnifies their errors several times."}, "structure_of_one_layer": {"molecules_per_nm²": 4.06, "cell_Å": [[8.376, 4.547, 0.0], [-2.469, 4.547, 0.0], [0.0, 0.0, 54.0]], "atoms_Å": ["Ga 4.11 2.42 1.25 held", "N 3.26 3.99 1.00 held", "Ga 4.36 5.29 1.80 held", "N 3.43 7.00 1.88 held", "Ga 5.57 3.05 3.78 held", "N 4.65 4.75 3.73 held", "Ga 5.75 6.06 4.62 held", "N 4.81 7.78 4.65 held", "Ga 4.50 8.33 6.51", "N 6.02 5.49 6.48", "Ga -1.24 2.27 7.35", "N -2.16 3.99 7.40", "Ga -2.53 4.51 9.26", "N -0.91 1.70 9.14", "Ga 0.08 2.99 10.19", "N -0.77 4.74 10.16", "Ga 6.90 3.93 1.25 held", "N 6.05 5.51 1.00 held", "Ga -1.23 2.26 1.80 held", "N -2.16 3.97 1.88 held", "Ga -0.01 0.02 3.78 held", "N -0.94 1.72 3.73 held", "Ga 0.16 3.03 4.62 held", "N -0.77 4.75 4.65 held", "Ga -1.07 5.32 6.50", "N 0.48 2.49 6.48", "Ga 1.55 3.79 7.45", "N 0.62 5.51 7.45", "Ga 0.32 6.08 9.28", "N 1.83 3.22 9.35", "Ga 2.95 4.53 10.29", "N 2.03 6.25 10.18", "Ga 1.32 0.90 1.25 held", "N 0.46 2.48 1.00 held", "Ga 1.56 3.78 1.80 held", "N 0.64 5.49 1.88 held", "Ga 2.78 1.54 3.78 held", "N 1.86 3.24 3.73 held", "Ga 2.95 4.55 4.62 held", "N 2.02 6.26 4.65 held", "Ga 1.72 6.83 6.52", "N 3.25 4.00 6.53", "Ga 4.35 5.31 7.47", "N 3.41 7.03 7.46", "Ga 3.18 7.61 9.35", "N 4.67 4.76 9.37", "Ga 5.80 6.17 10.15", "N 4.84 7.78 10.22", "S 3.05 3.87 12.45", "C 3.78 5.38 13.23", "C 2.87 5.97 14.30", "C 3.50 7.21 14.95", "C 2.62 7.85 16.03", "C 3.28 9.06 16.68", "C 2.42 9.71 17.77", "C 3.08 10.92 18.43", "C 2.22 11.55 19.52", "C 2.86 12.77 20.18", "C 1.99 13.40 21.27", "C 2.63 14.61 21.94", "C 1.77 15.23 23.03", "C 2.41 16.44 23.71", "C 1.54 17.06 24.80", "C 2.19 18.26 25.47", "C 1.35 18.89 26.58", "C 2.03 20.08 27.26", "C 1.20 20.70 28.38", "H 4.75 5.09 13.65", "H 3.97 6.14 12.45", "H 2.66 5.21 15.08", "H 1.90 6.24 13.85", "H 3.72 7.96 14.16", "H 4.48 6.94 15.40", "H 2.40 7.09 16.81", "H 1.65 8.13 15.59", "H 4.26 8.77 17.11", "H 3.51 9.82 15.90", "H 1.44 10.00 17.35", "H 2.19 8.95 18.55", "H 3.31 11.68 17.65", "H 4.06 10.63 18.85", "H 1.24 11.84 19.09", "H 1.99 10.79 20.29", "H 3.09 13.53 19.40", "H 3.84 12.48 20.60", "H 1.01 13.68 20.84", "H 1.77 12.63 22.04", "H 3.61 14.32 22.36", "H 2.86 15.38 21.17", "H 0.79 15.51 22.61", "H 1.54 14.46 23.80", "H 2.63 17.21 22.94", "H 3.39 16.15 24.13", "H 1.32 16.29 25.57", "H 0.56 17.35 24.38", "H 3.18 17.97 25.89", "H 2.42 19.03 24.71", "H 0.37 19.21 26.17", "H 1.11 18.12 27.34", "H 2.25 20.85 26.49", "H 3.01 19.76 27.65", "H 1.70 21.57 28.82", "H 1.02 19.97 29.19", "H 0.21 21.03 28.01", "S 7.51 6.41 12.09", "C 6.73 7.62 13.22", "C 7.65 8.63 13.91", "C 6.87 9.32 15.03", "C 7.60 10.47 15.72", "C 6.75 11.10 16.82", "C 7.42 12.29 17.52", "C 6.54 12.91 18.62", "C 7.18 14.11 19.30", "C 6.32 14.73 20.39", "C 6.95 15.95 21.06", "C 6.09 16.56 22.16", "C 6.73 17.79 22.81", "C 5.87 18.40 23.92", "C 6.49 19.64 24.57", "C 5.64 20.22 25.69", "C 6.25 21.46 26.35", "C 5.41 22.01 27.50", "C 6.03 23.24 28.16", "H 5.93 8.13 12.66", "H 6.25 6.99 13.98", "H 8.01 9.38 13.19", "H 8.55 8.13 14.31", "H 6.58 8.57 15.79", "H 5.91 9.70 14.62", "H 7.87 11.24 14.96", "H 8.56 10.11 16.14", "H 5.78 11.43 16.40", "H 6.50 10.33 17.58", "H 8.38 11.97 17.96", "H 7.66 13.06 16.77", "H 6.31 12.14 19.38", "H 5.57 13.20 18.18", "H 8.16 13.82 19.73", "H 7.41 14.88 18.53", "H 6.10 13.96 21.16", "H 5.33 15.01 19.97", "H 7.94 15.67 21.47", "H 7.16 16.72 20.28", "H 5.10 16.84 21.74", "H 5.89 15.80 22.94", "H 7.72 17.53 23.22", "H 6.92 18.56 22.03", "H 5.69 17.64 24.70", "H 4.87 18.66 23.51", "H 6.66 20.41 23.79", "H 7.49 19.38 24.96", "H 4.63 20.47 25.30", "H 5.47 19.44 26.46", "H 7.26 21.22 26.72", "H 6.38 22.25 25.58", "H 5.27 21.21 28.26", "H 4.39 22.26 27.13", "H 5.39 23.64 28.97", "H 6.19 24.05 27.42", "H 7.01 23.00 28.60", "H 1.85 6.59 11.14", "H -0.97 5.02 11.13"]}, "run_times": ["rev-vdW-DF2 relaxation of a molecule in VASP, with the learned potential PET-MAD-S choosing the steps, 2 runs (57 atoms): 484 to 577 s each on 32 vCPUs (AMD EPYC).", "single points of a molecule in VASP, in rev-vdW-DF2, optB88-vdW, BEEF-vdW (57 atoms): 556 s on 32 vCPUs (AMD EPYC).", "single points of a molecule in VASP, in r²SCAN+rVV10 (57 atoms): 564 s on 32 vCPUs (AMD EPYC).", "search over packings with the learned potential PET-MAD-S and D3, 12 runs (66 to 194 atoms): 314 to 3,349 s each on 32 vCPUs (AMD EPYC, Intel Xeon).", "rev-vdW-DF2 relaxation in VASP, with the learned potential PET-MAD-S choosing the steps, 12 runs (80 to 194 atoms): 493 to 2,954 s each on 32 vCPUs (AMD EPYC, Intel Xeon).", "rev-vdW-DF2 relaxation in VASP, with the learned potential PET-MAD-S choosing the steps, 5 runs (32 to 48 atoms): 364 to 1,219 s each on 16 vCPUs (AMD EPYC).", "single points in VASP, in rev-vdW-DF2, optB88-vdW, BEEF-vdW, 4 runs (80 to 194 atoms): 758 to 3,704 s each on 32 vCPUs (AMD EPYC, Intel Xeon).", "single points in VASP, in r²SCAN+rVV10, 6 runs (32 to 194 atoms): 1,212 to 6,778 s each on 32 vCPUs (AMD EPYC, Intel Xeon).", "single points in VASP, in rev-vdW-DF2, with spin, 3 runs (89 to 194 atoms): 646 to 2,676 s each on 32 vCPUs (AMD EPYC).", "single points in VASP, in rev-vdW-DF2, optB88-vdW, BEEF-vdW, 2 runs (32 to 48 atoms): 1,112 to 1,169 s each on 16 vCPUs (AMD EPYC).", "search over packings with the learned potential PET-MAD-S and D3, 6 runs (41 to 89 atoms): 248 to 893 s each on 16 vCPUs (AMD EPYC)."]}